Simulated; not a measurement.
{"formula": "Cu3Cr8GeS16", "space_group": "R3m", "property": "magnetic ground state among collinear orders", "method": {"name": "r²SCAN", "program": "dft", "known_error": "On metals of V to Ni other than oxides and halides in our tests, it told rightly whether a magnet has a net moment or is an antiferromagnet in 82 of 96, made strong magnets' net moments 14% too large on average, and gave moments to 13 of 22 that have no magnetic order. Its competing phases and elements may have used one too. Put on one zero, their energies agreed within 0.13 meV per atom in nine of ten, but about one magnetic run in fifty ended in another state."}, "notes": ["The moments are spins alone, and a site's is that within a sphere whose radius is about 0.4 of its atom's shortest bond.", "A label such as Cu1 counts that element's sites, in the structure's order.", "Without a U, r²SCAN can turn an insulating sulfide or selenide with moments into a metal, as r²SCAN did GaV₄S₈ in our tests, though most such metals had no gap in HSE06 either.", "r²SCAN can give a metal moments that are too large, or that the real one lacks, and can choose the wrong order."], "caution": "Some of these results are doubtful; see the notes after them.", "values": {"magnetic_order": "antiferromagnetic", "kind_of_order_is_decided_in_this_method": false, "net_moment_μB_per_formula_unit": 0.0, "site_moments_μB": {"Cu1": [0.07, -0.07], "Cu2": [0.15, -0.15], "Cu3": [0.12, -0.12], "Cr1": [2.69, -2.69], "Cr2": [2.75, -2.75], "Cr3": [2.71, -2.71], "Cr4": [2.72, -2.72], "S1": [0.08, -0.08], "S2": [0.12, -0.12], "S3": [0.05, -0.05], "S4": [0.05, -0.05], "S6": [0.1, -0.1], "S7": [0.09, -0.09], "S8": [0.1, -0.1]}, "list_of_orders": [{"order": "the ground state's order (spins opposed in none of the Cr1–Cr4 pairs at 3.40 Å, none of the Cr2–Cr4 pairs at 3.45 Å and all of the Cr1–Cr3 pairs at 3.70 Å)", "energy_meV_per_magnetic_atom": -0.9}, {"order": "parallel spins", "energy_meV_per_magnetic_atom": 0}, {"order": "spins opposed in all of the Cr1–Cr4 pairs at 3.40 Å, none of the Cr2–Cr4 pairs at 3.45 Å and none of the Cr1–Cr3 pairs at 3.70 Å", "energy_meV_per_magnetic_atom": 4.2}]}, "structure": {"cell": {"a": 7.016, "c": 34.208}, "sites": [["Cu", "3a", 0, 0, 0], ["Cu", "3a", 0, 0, 0.1247], ["Cu", "3a", 0, 0, 0.5003], ["Cr", "3a", 0, 0, 0.3154], ["Cr", "3a", 0, 0, 0.8107], ["Cr", "9b", 0.1617, 0.8383, 0.8935], ["Cr", "9b", 0.1632, 0.8368, 0.3967], ["Ge", "3a", 0, 0, 0.6251], ["S", "3a", 0, 0, 0.1918], ["S", "3a", 0, 0, 0.4341], ["S", "3a", 0, 0, 0.6912], ["S", "3a", 0, 0, 0.9329], ["S", "9b", 0.1574, 0.8426, 0.2692], ["S", "9b", 0.1571, 0.8429, 0.7688], ["S", "9b", 0.1771, 0.8229, 0.0223], ["S", "9b", 0.1775, 0.8225, 0.5209]], "relaxed_in": "r²SCAN", "starting_structure": "a guess, made by putting other elements into another crystal's structure, and relaxing or resizing it with learned potentials"}, "ground_state": {"method": "r²SCAN", "program": "dft", "energy_above_hull_meV_per_atom": 0}, "notes_on_the_results": {"notes": ["By their coarse meshes of k-points, the list's energies can be several meV off.", "The magnetic order is undecided, since the lowest states are too close to rank with confidence. One of them has a net moment of 22.9 μB per formula unit, and the values are for another. Spins are parallel out to 3.61 Å, and opposed in all of the Cr1–Cr3 pairs at 3.68 Å.", "This is the lowest state found from 23 collinear starts. The list's distances and energies, per Cr, are from rougher runs with fewer k-points, on the structure relaxed from parallel spins. With the two compared states relaxed and with the full k-points, this state lies 1.4 meV per Cr below parallel spins. The list leaves out further states, from +5.0 up."]}}